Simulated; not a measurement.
{"series": "Adsorption of Ta(NMe2)5 on bixbyite In₂O₃(111)", "what_changes": "how the surface is ended", "about": "These values are gathered from the members' own records, and the series may have further members that aren't given here. A pair of members is compared in the methods that have both. The methods disagree on it if two put it in opposite orders, each by more than any stated margin, and it's otherwise too close to tell if one is within that margin. Signs are counted likewise. A percentage is null where the mean size is within the margin. Agreement between methods doesn't show that they're right.", "quantities": [{"quantity": "adsorption energy, in eV", "methods_and_checks": ["Plane-wave PAW DFT, with one adsorbate in a periodic slab's cell. A learned potential proposed the poses, r²SCAN+rVV10 relaxed the best, and the other functionals took its lowest structure, which they relaxed again on metals and left as it was elsewhere, so another form may be lower in them. Each value is for the lowest structure found in which the adsorbate stays whole, counted from the clean slab and the free adsorbate, and is negative for binding. A member that reacted in every start, or in effect in its lowest structure, is missing. Reactions weren't searched for and no barrier was calculated, so a member with no remark on a lower product may be only metastable too. Members can also differ in their cell, as each one's coverage shows, and unlike surfaces in their slab's thickness and in how fully they're ended."], "members": [{"member": "bare bixbyite In₂O₃(111)", "note": "0.6 per nm²; Ta bonded to the surface's O at 2.02 Å, with 2 Ta–N bonds much stretched; its class is unchecked against measurements; its own record has a doubt", "r²SCAN+rVV10": -2.18, "rev-vdW-DF2": -1.46, "RPBE-D3": -1.31, "HSE06-D3": -2.24, "ωB97M-V": -2.39}, {"member": "fluorinated bixbyite In₂O₃(111), with 3.4 bridging F per nm²", "note": "0.6 per nm²; Ta bonded to the surface's F at 2.10 Å, with 1 In–F bond of the slab opened; its class is unchecked against measurements", "r²SCAN+rVV10": -2.1, "rev-vdW-DF2": -1.46, "RPBE-D3": -1.3, "HSE06-D3": -2.03, "ωB97M-V": -2.17}, {"member": "hydroxylated bixbyite In₂O₃(111), with 3.4 bridging OH per nm²", "note": "0.6 per nm²; Ta bonded to the surface's O at 2.20 Å, hydrogen-bonded, with 1 In–O bond of the slab opened; its class is unchecked against measurements; its own record has a doubt", "r²SCAN+rVV10": -1.42, "rev-vdW-DF2": -1.14, "RPBE-D3": -1.17, "HSE06-D3": -1.52}], "agreement": {"margin": 0.05, "all methods": {"on_each_member's_sign": {"agree": 3, "disagree": 0}, "on_each_pair's_order": {"agree": 2, "disagree": 0, "too_close_to_tell": 1}}, "rev-vdW-DF2 against r²SCAN+rVV10": {"on_each_member's_sign": {"agree": 3, "disagree": 0}, "on_each_pair's_order": {"agree": 2, "disagree": 0, "too_close_to_tell": 1}, "mean_difference": 0.547, "mean_absolute_difference_as_percent_of_the_mean_size": 28.8, "mean_absolute_difference_in_changes_between_members_as_percent_of_their_mean_size": 57.9}, "RPBE-D3 against r²SCAN+rVV10": {"on_each_member's_sign": {"agree": 3, "disagree": 0}, "on_each_pair's_order": {"agree": 2, "disagree": 0, "too_close_to_tell": 1}, "mean_difference": 0.64, "mean_absolute_difference_as_percent_of_the_mean_size": 33.7, "mean_absolute_difference_in_changes_between_members_as_percent_of_their_mean_size": 81.6}, "HSE06-D3 against r²SCAN+rVV10": {"on_each_member's_sign": {"agree": 3, "disagree": 0}, "on_each_pair's_order": {"agree": 3, "disagree": 0}, "mean_difference": -0.03, "mean_absolute_difference_as_percent_of_the_mean_size": 4.0, "mean_absolute_difference_in_changes_between_members_as_percent_of_their_mean_size": 22.4}, "ωB97M-V against r²SCAN+rVV10": {"on_each_member's_sign": {"agree": 2, "disagree": 0}, "on_each_pair's_order": {"agree": 1, "disagree": 0}, "mean_difference": -0.14, "mean_absolute_difference_as_percent_of_the_mean_size": 6.5, "mean_absolute_difference_in_changes_between_members_as_percent_of_their_mean_size": 175.0}}}]}